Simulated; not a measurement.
{"material": "P6₃/mmc La(0001) on Pbcn CaB₂O₄(001)", "family": "metals on semiconductors and insulators", "design": {"substrate": "CaB2O4", "film": "La", "fit": 1}, "method": "One abrupt interface between two stoichiometric slabs in vacuum, at 0 K, with the film strained to the substrate. Indices are on the axes of each space group's standard setting. Each crystal was relaxed beforehand in r²SCAN+rVV10 in VASP. The learned potential PET-MAD ranked its faces and endings, and with D3 chose the arrangement, and but for magnetic metals and some other magnets set the film's thinning and inner displacements and each slab's far face, which DFT holds as they are. r²SCAN+rVV10 in our DFT code (PAW, 480 eV, dipole correction) relaxed up to 6 Å on each side of the interface, and the same atoms of each slab alone, for up to three pairs of endings. The values are those of the pair with the highest work of separation less the cost of its two cuts, which is the potential's less what the bare slabs gain in DFT. Band edges are those of the unstrained bulk crystals in HSE06, plus any spin–orbit shift from r²SCAN in VASP, lined up by the atoms' potentials in each slab's middle, and followed to the interface along any field there.", "check_against_measurements": {"summary": "The barriers were compared with published measurements on 249 pairs, whatever face was measured and with a pair's two barriers related by its measured gap, and were 0.45 eV off for electrons and 0.53 for holes (root mean square), with the largest misses on wide gaps. Their differences between two substrates under one metal beat predicting none, though for electrons only narrowly without the gaps of over 5 eV, but those between two metals on one substrate didn't: they were 0.44 eV off against 0.38, though 70% of those measured at 0.2 eV or more had the right sign. The works were compared with those of 62 pairs, mostly from liquid drops on ceramics or glass and then raised by 28% (the median by which the solid metals' calculated surface energies exceed their liquids' measured surface tensions), and were 0.76 J/m² too high on average, most of all on nitrides, SiC and diamond, and their differences were worse than predicting none (1.04 against 0.54 J/m²). The dipole is unchecked. Where two metals' barriers were calculated to differ by 0.65 eV or more, the measured difference was typically a third of that, so a ranking of metals is the calculation's, and may not hold in real contacts. The 25 electron barriers that were calculated at 0.6 eV or less, with 1.5 eV or more for holes, were 0.5 eV too low on average. About a fifth of the library was added after this comparison: most of its magnets, ordered alloys and semimetals, every crystal of over 24 atoms, and those with Pr, Nd or a noble gas. Eleven electron barriers with those metals, seven of them Cr's, were then 0.77 eV off, or 0.43 without Cr on BN, which was 2.2 eV too low. Three more were stopped unfinished.", "properties": {"electron barrier": {"bar": "missed, with an error in a change of substrate of 0.63 eV, against a bar of 0.40 and 1.31 for predicting no change", "least_change_taken_as_resolved": "0.65 eV"}, "hole barrier": {"bar": "missed, with an error in a change of substrate of 0.80 eV, against a bar of 0.40 and 1.71 for predicting no change", "least_change_taken_as_resolved": "0.8 eV"}}, "failed": {"a barrier's change between two metals on one substrate": "an error of 0.44 eV, against a bar of 0.40 and 0.38 for predicting no change", "work of separation": "an error in a change of 1.04 J/m², against a bar of 0.45 and 0.54 for predicting no change"}}, "known_limit": "Against measurements of liquid metals on crystals with a gap, this method's works of separation did worse than predicting no change. They are those of ideal, clean faces, and can be many times the measured ones, above all on diamond, SiC and nitrides.", "warnings": ["Only those faces of CaB₂O₄ that have small cells were tried, so it may have one of lower energy.", "Nothing tests how far the two crystals would react in time, or whether this interface could be grown. Other faces, endings or oxygen contents can give very different values."], "caution": "Some of these results are doubtful; see the notes after them.", "substrate": {"formula": "CaB2O4", "space_group": "Pbcn", "lattice_lengths_A": [11.622, 4.276, 6.104], "face": "(001)", "cells_in_the_ending": 1, "outer_planes_before_relaxing": "B₂O₂, O₂ at 0.3 Å, Ca₂ at 1.0 Å, B₂O₂ at 1.6 Å", "on_the_relaxed_bare_face": "each element's outermost atom lies at a depth of 0.0 Å for B, 0.0 Å for O and 0.8 Å for Ca", "hse06_gap_eV": 7.22, "r2scan_rvv10_gap_without_spin_orbit_coupling_eV": 5.96, "spin_orbit_coupling_included": false, "bare_ionisation_energy_eV": 7.33, "bare_electron_affinity_eV": 0.11}, "film": {"formula": "La", "space_group": "P6_3/mmc", "lattice_lengths_A": [3.75, 3.75, 11.956], "face": "(0001)", "cells_in_the_ending": 1, "outer_planes_before_relaxing": "La, La at 3.0 Å", "note": "The lattice lengths are the unstrained crystal's, and the bare levels the strained film's.", "bare_work_function_eV": 3.36}, "fit": "12 cells of La(0001) on 3 of CaB₂O₄(001), with [1-210] along [100], in 149.1 Å² and 300 atoms; the film is strained by +3.3% and −1.2% in the plane and −1.2% along its normal", "values": {"electron_barrier_eV": 1.69, "hole_barrier_eV": 5.53, "work_of_separation_J_per_m2": 0.6, "shortest_distance_across_A": 2.51, "interface_dipole_eV": 1.56}, "standard_errors": {}, "definitions": {"electron_barrier_eV": "The substrate's conduction edge less the Fermi level.", "hole_barrier_eV": "The Fermi level less the substrate's valence edge.", "work_of_separation_J_per_m2": "The energy to part the interface into two relaxed slabs, with the film still strained.", "shortest_distance_across_A": "The shortest distance between an atom of the substrate and one of the film.", "interface_dipole_eV": "How far joining raises the film's levels against the substrate's, from where a common vacuum level puts them."}, "search": ["the learned potential PET-MAD, with D3's dispersion, relaxed 32 placings, and has a work of separation of 0.78 J/m² for this one", "CaB₂O₄ ends, before relaxing and in one cell of its face, in B₂O₂, O₂ at 0.3 Å, Ca₂ at 1.0 Å, B₂O₂ at 1.6 Å", "La ends, before relaxing and in one cell of its face, in La, La at 3.0 Å"], "other_endings": [], "bonding": "shortest distance across 2.51 Å (La–O, the film's atom first); contacts within 1.17 times their covalent radii and 0.7 Å of both atoms' shortest: La–O 7.4 per nm² at 2.51–3.19 Å, La–B 3.4 per nm² at 3.02–3.29 Å, La–Ca 2.0 per nm² at 3.89–4.45 Å", "structure": {"cell_A": [[0.0, 11.622, 0.0], [-12.829, 0.0, 0.0], [0.0, 0.0, 40.96]], "symbols": "O O B B O O Ca Ca O O B B O O O O B B O O Ca Ca O O B B O O O O B B O O Ca Ca O O B B O O O O B B O O Ca Ca O O B B O O O O B B O O Ca Ca O O B B O O O O B B O O Ca Ca O O B B O O O O B B O O Ca Ca O O B B O O O O B B O O Ca Ca O O B B O O O O B B O O Ca Ca O O B B O O O O B B O O Ca Ca O O B B O O O O B B O O Ca Ca O O B B O O O O B B O O Ca Ca O O B B O O O O B B O O Ca Ca O O B B O O O O B B O O Ca Ca O O B B O O O O B B O O Ca Ca O O B B O O O O B B O O Ca Ca O O B B O O O O B B O O Ca Ca O O B B O O O O B B O O Ca Ca O O B B O O La La La La La La La La La La La La La La La La La La La La La La La La La La La La La La La La La La La La La La La La La La La La La La La La", "substrate_atoms": 252, "positions_from_the_learned_potential_A": [[-5.27, 4.85, 6.53], [-7.41, 0.95, 6.53], [-4.87, 3.6, 6.51], [-7.0, 2.21, 6.51], [-5.61, 2.42, 6.53], [-7.75, 3.38, 6.53], [-5.17, 0.09, 7.27], [-7.31, 5.72, 7.27], [-7.97, 8.21, 7.47], [-5.83, 9.22, 7.47], [-7.2, 9.34, 7.78], [-5.06, 8.09, 7.77], [-7.66, 10.47, 8.28], [-5.52, 6.96, 8.27], [-5.26, 1.01, 9.34], [-7.4, 4.8, 9.34], [-5.69, 2.24, 9.57], [-7.83, 3.57, 9.56], [-4.93, 3.39, 9.71], [-7.07, 2.42, 9.71], [-7.57, 11.59, 10.3], [-5.43, 5.84, 10.29], [-7.09, 9.21, 11.0], [-4.95, 8.22, 10.99], [-7.84, 8.05, 11.1], [-5.7, 9.38, 11.1], [-7.4, 6.81, 11.26], [-5.26, 10.62, 11.26], [-5.43, 4.81, 12.39], [-7.57, 1.0, 12.39], [-4.99, 3.58, 12.6], [-7.13, 2.24, 12.6], [-5.74, 2.41, 12.73], [-7.88, 3.4, 12.73], [-5.25, 0.0, 13.35], [-7.39, 5.81, 13.35], [-7.88, 8.22, 13.97], [-5.74, 9.21, 13.97], [-7.13, 9.39, 14.11], [-4.99, 8.05, 14.11], [-7.57, 10.62, 14.31], [-5.43, 6.81, 14.31], [-5.26, 1.0, 15.45], [-7.4, 4.81, 15.45], [-5.7, 2.24, 15.65], [-7.84, 3.58, 15.65], [-4.95, 3.4, 15.78], [-7.09, 2.41, 15.78], [-7.58, 0.0, 16.4], [-5.44, 5.81, 16.4], [-7.09, 9.21, 17.03], [-4.95, 8.22, 17.03], [-7.84, 8.05, 17.16], [-5.7, 9.39, 17.16], [-7.4, 6.81, 17.36], [-5.26, 10.62, 17.36], [-5.43, 4.82, 18.58], [-7.56, 0.98, 18.6], [-5.01, 3.57, 18.76], [-7.14, 2.22, 18.76], [-5.76, 2.41, 18.91], [-7.9, 3.38, 18.88], [-5.29, 11.62, 19.4], [-7.44, 5.81, 19.37], [-8.02, 8.24, 20.05], [-5.89, 9.22, 20.12], [-7.27, 9.38, 20.25], [-5.14, 8.06, 20.24], [-7.73, 10.59, 20.55], [-5.59, 6.84, 20.51], [-5.37, 0.92, 21.73], [-7.52, 4.82, 21.59], [-5.78, 2.18, 21.74], [-7.94, 3.56, 21.68], [-5.05, 3.36, 21.77], [-7.17, 2.4, 21.76], [-7.65, 0.16, 22.43], [-5.57, 5.69, 22.44], [-6.66, 9.33, 23.34], [-4.63, 8.04, 23.23], [-7.57, 8.25, 23.29], [-5.26, 9.25, 23.58], [-7.27, 6.97, 23.45], [-4.62, 10.3, 24.1], [-1.0, 4.85, 6.53], [-3.13, 0.95, 6.53], [-0.59, 3.6, 6.51], [-2.73, 2.21, 6.51], [-1.34, 2.42, 6.53], [-3.48, 3.38, 6.53], [-0.9, 0.09, 7.27], [-3.04, 5.72, 7.27], [-3.69, 8.21, 7.47], [-1.55, 9.22, 7.47], [-2.93, 9.34, 7.78], [-0.79, 8.09, 7.77], [-3.38, 10.47, 8.28], [-1.24, 6.96, 8.27], [-0.98, 1.01, 9.34], [-3.12, 4.8, 9.34], [-1.41, 2.24, 9.57], [-3.55, 3.57, 9.56], [-0.65, 3.39, 9.71], [-2.79, 2.42, 9.71], [-3.29, 11.59, 10.3], [-1.15, 5.84, 10.29], [-2.81, 9.21, 11.0], [-0.67, 8.22, 10.99], [-3.56, 8.05, 11.1], [-1.42, 9.38, 11.1], [-3.13, 6.81, 11.26], [-0.99, 10.62, 11.26], [-1.15, 4.81, 12.39], [-3.29, 1.0, 12.39], [-0.72, 3.58, 12.6], [-2.85, 2.24, 12.6], [-1.47, 2.41, 12.73], [-3.61, 3.4, 12.73], [-0.98, 0.0, 13.35], [-3.11, 5.81, 13.35], [-3.61, 8.22, 13.97], [-1.47, 9.21, 13.97], [-2.85, 9.39, 14.11], [-0.72, 8.05, 14.11], [-3.29, 10.62, 14.31], [-1.15, 6.81, 14.31], [-0.99, 1.0, 15.45], [-3.13, 4.81, 15.45], [-1.42, 2.24, 15.65], [-3.56, 3.58, 15.65], [-0.67, 3.4, 15.78], [-2.81, 2.41, 15.78], [-3.3, 0.0, 16.4], [-1.16, 5.81, 16.4], [-2.81, 9.21, 17.03], [-0.67, 8.22, 17.03], [-3.56, 8.05, 17.16], [-1.42, 9.39, 17.16], [-3.13, 6.81, 17.36], [-0.99, 10.62, 17.36], [-1.15, 4.83, 18.59], [-3.29, 0.99, 18.59], [-0.73, 3.59, 18.75], [-2.87, 2.24, 18.75], [-1.48, 2.43, 18.87], [-3.63, 3.39, 18.9], [-1.03, 0.0, 19.36], [-3.18, 5.81, 19.39], [-3.76, 8.21, 20.05], [-1.61, 9.19, 20.02], [-2.98, 9.35, 20.21], [-0.85, 8.04, 20.23], [-3.42, 10.57, 20.5], [-1.31, 6.84, 20.54], [-1.11, 1.0, 21.56], [-3.29, 4.86, 21.71], [-1.52, 2.26, 21.65], [-3.67, 3.59, 21.73], [-0.76, 3.42, 21.72], [-2.9, 2.44, 21.72], [-3.17, 11.56, 22.46], [-1.22, 5.65, 22.44], [-2.47, 8.85, 22.84], [-0.25, 8.11, 23.24], [-3.24, 7.84, 23.36], [-1.16, 9.18, 23.19], [-2.77, 6.77, 24.01], [-0.87, 10.47, 23.39], [-9.55, 4.85, 6.53], [-11.69, 0.95, 6.53], [-9.14, 3.6, 6.51], [-11.28, 2.21, 6.51], [-9.89, 2.42, 6.53], [-12.03, 3.38, 6.53], [-9.45, 0.09, 7.27], [-11.59, 5.72, 7.27], [-12.24, 8.21, 7.47], [-10.11, 9.22, 7.47], [-11.48, 9.34, 7.78], [-9.34, 8.09, 7.77], [-11.94, 10.47, 8.28], [-9.79, 6.96, 8.27], [-9.53, 1.01, 9.34], [-11.67, 4.8, 9.34], [-9.96, 2.24, 9.57], [-12.1, 3.57, 9.56], [-9.21, 3.39, 9.71], [-11.35, 2.42, 9.71], [-11.84, 11.59, 10.3], [-9.7, 5.84, 10.29], [-11.36, 9.21, 11.0], [-9.22, 8.22, 10.99], [-12.12, 8.05, 11.1], [-9.98, 9.38, 11.1], [-11.68, 6.81, 11.26], [-9.54, 10.62, 11.26], [-9.7, 4.81, 12.39], [-11.84, 1.0, 12.39], [-9.27, 3.58, 12.6], [-11.41, 2.24, 12.6], [-10.02, 2.41, 12.73], [-12.16, 3.4, 12.73], [-9.53, 0.0, 13.35], [-11.67, 5.81, 13.35], [-12.16, 8.22, 13.97], [-10.02, 9.21, 13.97], [-11.41, 9.39, 14.11], [-9.27, 8.05, 14.11], [-11.84, 10.62, 14.31], [-9.7, 6.81, 14.31], [-9.54, 1.0, 15.45], [-11.68, 4.81, 15.45], [-9.98, 2.24, 15.65], [-12.11, 3.58, 15.65], [-9.22, 3.4, 15.78], [-11.36, 2.41, 15.78], [-11.85, 0.0, 16.4], [-9.72, 5.81, 16.4], [-11.36, 9.21, 17.03], [-9.22, 8.22, 17.03], [-12.11, 8.05, 17.16], [-9.98, 9.39, 17.16], [-11.68, 6.81, 17.36], [-9.54, 10.62, 17.36], [-9.7, 4.83, 18.59], [-11.85, 1.0, 18.58], [-9.28, 3.58, 18.75], [-11.43, 2.24, 18.75], [-10.04, 2.42, 18.88], [-12.18, 3.41, 18.9], [-9.59, 11.62, 19.39], [-11.69, 5.82, 19.41], [-12.3, 8.21, 20.11], [-10.17, 9.22, 20.07], [-11.55, 9.37, 20.23], [-9.4, 8.08, 20.23], [-12.01, 10.59, 20.5], [-9.84, 6.86, 20.53], [-9.7, 0.96, 21.65], [-11.79, 4.9, 21.75], [-10.09, 2.24, 21.71], [-12.2, 3.63, 21.73], [-9.31, 3.38, 21.75], [-11.46, 2.46, 21.73], [-11.98, 0.14, 22.42], [-9.59, 5.88, 22.51], [-11.06, 9.42, 23.19], [-8.88, 8.57, 22.92], [-11.7, 8.21, 23.5], [-9.67, 9.62, 23.35], [-11.07, 7.14, 24.02], [-9.21, 10.74, 23.91], [-4.71, 4.67, 34.45], [-5.82, 6.61, 31.71], [-6.93, 4.73, 28.5], [-6.97, 6.45, 25.88], [-11.12, 4.67, 34.45], [-12.23, 6.61, 31.71], [-0.59, 4.72, 28.42], [-0.35, 6.76, 25.76], [-7.91, 2.74, 34.45], [-9.02, 4.67, 31.71], [-10.26, 2.76, 28.7], [-10.01, 4.56, 26.23], [-4.71, 0.8, 34.45], [-5.82, 2.74, 31.71], [-7.01, 0.93, 28.38], [-6.71, 2.89, 25.8], [-1.5, 2.74, 34.45], [-2.61, 4.67, 31.71], [-3.78, 2.8, 28.49], [-3.47, 4.92, 25.68], [-11.12, 0.8, 34.45], [-12.23, 2.74, 31.71], [-0.51, 0.9, 28.46], [-0.4, 2.84, 25.87], [-7.91, 10.48, 34.45], [-9.02, 0.8, 31.71], [-10.12, 10.44, 28.54], [-9.95, 0.72, 25.77], [-4.71, 8.55, 34.45], [-5.82, 10.48, 31.71], [-6.91, 8.61, 28.58], [-6.85, 10.52, 25.85], [-1.5, 10.48, 34.45], [-2.61, 0.8, 31.71], [-3.78, 10.62, 28.64], [-3.75, 0.79, 26.13], [-11.12, 8.55, 34.45], [-12.23, 10.48, 31.71], [-0.5, 8.63, 28.58], [-0.54, 10.82, 25.85], [-7.91, 6.61, 34.45], [-9.02, 8.55, 31.71], [-10.19, 6.6, 28.63], [-10.12, 8.51, 26.15], [-1.5, 6.61, 34.45], [-2.61, 8.55, 31.71], [-3.71, 6.72, 28.58], [-3.67, 8.62, 26.18]], "relaxed_positions_A": [[-5.27, 4.85, 6.53], [-7.41, 0.95, 6.53], [-4.87, 3.6, 6.51], [-7.0, 2.21, 6.51], [-5.61, 2.42, 6.53], [-7.75, 3.38, 6.53], [-5.17, 0.09, 7.27], [-7.31, 5.72, 7.27], [-7.97, 8.21, 7.47], [-5.83, 9.22, 7.47], [-7.2, 9.34, 7.78], [-5.06, 8.09, 7.77], [-7.66, 10.47, 8.28], [-5.52, 6.96, 8.27], [-5.26, 1.01, 9.34], [-7.4, 4.8, 9.34], [-5.69, 2.24, 9.57], [-7.83, 3.57, 9.56], [-4.93, 3.39, 9.71], [-7.07, 2.42, 9.71], [-7.57, 11.59, 10.3], [-5.43, 5.84, 10.29], [-7.09, 9.21, 11.0], [-4.95, 8.22, 10.99], [-7.84, 8.05, 11.1], [-5.7, 9.38, 11.1], [-7.4, 6.81, 11.26], [-5.26, 10.62, 11.26], [-5.43, 4.81, 12.39], [-7.57, 1.0, 12.39], [-4.99, 3.58, 12.6], [-7.13, 2.24, 12.6], [-5.74, 2.41, 12.73], [-7.88, 3.4, 12.73], [-5.25, 0.0, 13.35], [-7.39, 5.81, 13.35], [-7.88, 8.22, 13.97], [-5.74, 9.21, 13.97], [-7.13, 9.39, 14.11], [-4.99, 8.05, 14.11], [-7.57, 10.62, 14.31], [-5.43, 6.81, 14.31], [-5.26, 1.0, 15.45], [-7.4, 4.81, 15.45], [-5.7, 2.24, 15.65], [-7.84, 3.58, 15.65], [-4.95, 3.4, 15.78], [-7.09, 2.41, 15.78], [-7.58, 0.0, 16.4], [-5.44, 5.81, 16.4], [-7.09, 9.21, 17.03], [-4.95, 8.22, 17.03], [-7.84, 8.05, 17.16], [-5.7, 9.39, 17.16], [-7.4, 6.81, 17.36], [-5.26, 10.62, 17.36], [-5.44, 4.79, 18.49], [-7.58, 0.99, 18.51], [-5.01, 3.55, 18.68], [-7.14, 2.22, 18.7], [-5.75, 2.38, 18.82], [-7.89, 3.39, 18.8], [-5.23, 11.6, 19.49], [-7.41, 5.81, 19.43], [-7.92, 8.22, 20.08], [-5.79, 9.2, 20.05], [-7.17, 9.38, 20.21], [-5.03, 8.05, 20.18], [-7.62, 10.6, 20.45], [-5.45, 6.81, 20.36], [-5.31, 0.92, 21.67], [-7.41, 4.83, 21.55], [-5.72, 2.19, 21.73], [-7.85, 3.58, 21.67], [-4.97, 3.36, 21.73], [-7.11, 2.4, 21.73], [-7.6, 0.17, 22.43], [-5.45, 5.72, 22.4], [-6.71, 9.4, 23.12], [-4.7, 8.1, 22.9], [-7.56, 8.28, 23.23], [-5.32, 9.27, 23.35], [-7.16, 7.02, 23.4], [-4.66, 10.28, 23.94], [-1.0, 4.85, 6.53], [-3.13, 0.95, 6.53], [-0.59, 3.6, 6.51], [-2.73, 2.21, 6.51], [-1.34, 2.42, 6.53], [-3.48, 3.38, 6.53], [-0.9, 0.09, 7.27], [-3.04, 5.72, 7.27], [-3.69, 8.21, 7.47], [-1.55, 9.22, 7.47], [-2.93, 9.34, 7.78], [-0.79, 8.09, 7.77], [-3.38, 10.47, 8.28], [-1.24, 6.96, 8.27], [-0.98, 1.01, 9.34], [-3.12, 4.8, 9.34], [-1.41, 2.24, 9.57], [-3.55, 3.57, 9.56], [-0.65, 3.39, 9.71], [-2.79, 2.42, 9.71], [-3.29, 11.59, 10.3], [-1.15, 5.84, 10.29], [-2.81, 9.21, 11.0], [-0.67, 8.22, 10.99], [-3.56, 8.05, 11.1], [-1.42, 9.38, 11.1], [-3.13, 6.81, 11.26], [-0.99, 10.62, 11.26], [-1.15, 4.81, 12.39], [-3.29, 1.0, 12.39], [-0.72, 3.58, 12.6], [-2.85, 2.24, 12.6], [-1.47, 2.41, 12.73], [-3.61, 3.4, 12.73], [-0.98, 0.0, 13.35], [-3.11, 5.81, 13.35], [-3.61, 8.22, 13.97], [-1.47, 9.21, 13.97], [-2.85, 9.39, 14.11], [-0.72, 8.05, 14.11], [-3.29, 10.62, 14.31], [-1.15, 6.81, 14.31], [-0.99, 1.0, 15.45], [-3.13, 4.81, 15.45], [-1.42, 2.24, 15.65], [-3.56, 3.58, 15.65], [-0.67, 3.4, 15.78], [-2.81, 2.41, 15.78], [-3.3, 0.0, 16.4], [-1.16, 5.81, 16.4], [-2.81, 9.21, 17.03], [-0.67, 8.22, 17.03], [-3.56, 8.05, 17.16], [-1.42, 9.39, 17.16], [-3.13, 6.81, 17.36], [-0.99, 10.62, 17.36], [-1.17, 4.82, 18.5], [-3.28, 0.98, 18.52], [-0.73, 3.59, 18.69], [-2.85, 2.23, 18.69], [-1.47, 2.41, 18.8], [-3.63, 3.38, 18.79], [-0.99, 0.0, 19.43], [-3.14, 5.81, 19.43], [-3.64, 8.24, 20.03], [-1.51, 9.21, 20.05], [-2.89, 9.38, 20.24], [-0.76, 8.05, 20.19], [-3.32, 10.61, 20.51], [-1.21, 6.83, 20.42], [-0.99, 0.99, 21.54], [-3.18, 4.8, 21.54], [-1.43, 2.24, 21.67], [-3.58, 3.54, 21.66], [-0.7, 3.42, 21.72], [-2.82, 2.38, 21.68], [-3.14, 11.63, 22.6], [-1.17, 5.67, 22.43], [-2.51, 8.9, 22.86], [-0.3, 8.04, 23.02], [-3.34, 7.83, 23.13], [-1.15, 9.15, 23.12], [-2.98, 6.66, 23.63], [-0.79, 10.4, 23.36], [-9.55, 4.85, 6.53], [-11.69, 0.95, 6.53], [-9.14, 3.6, 6.51], [-11.28, 2.21, 6.51], [-9.89, 2.42, 6.53], [-12.03, 3.38, 6.53], [-9.45, 0.09, 7.27], [-11.59, 5.72, 7.27], [-12.24, 8.21, 7.47], [-10.11, 9.22, 7.47], [-11.48, 9.34, 7.78], [-9.34, 8.09, 7.77], [-11.94, 10.47, 8.28], [-9.79, 6.96, 8.27], [-9.53, 1.01, 9.34], [-11.67, 4.8, 9.34], [-9.96, 2.24, 9.57], [-12.1, 3.57, 9.56], [-9.21, 3.39, 9.71], [-11.35, 2.42, 9.71], [-11.84, 11.59, 10.3], [-9.7, 5.84, 10.29], [-11.36, 9.21, 11.0], [-9.22, 8.22, 10.99], [-12.12, 8.05, 11.1], [-9.98, 9.38, 11.1], [-11.68, 6.81, 11.26], [-9.54, 10.62, 11.26], [-9.7, 4.81, 12.39], [-11.84, 1.0, 12.39], [-9.27, 3.58, 12.6], [-11.41, 2.24, 12.6], [-10.02, 2.41, 12.73], [-12.16, 3.4, 12.73], [-9.53, 0.0, 13.35], [-11.67, 5.81, 13.35], [-12.16, 8.22, 13.97], [-10.02, 9.21, 13.97], [-11.41, 9.39, 14.11], [-9.27, 8.05, 14.11], [-11.84, 10.62, 14.31], [-9.7, 6.81, 14.31], [-9.54, 1.0, 15.45], [-11.68, 4.81, 15.45], [-9.98, 2.24, 15.65], [-12.11, 3.58, 15.65], [-9.22, 3.4, 15.78], [-11.36, 2.41, 15.78], [-11.85, 0.0, 16.4], [-9.72, 5.81, 16.4], [-11.36, 9.21, 17.03], [-9.22, 8.22, 17.03], [-12.11, 8.05, 17.16], [-9.98, 9.39, 17.16], [-11.68, 6.81, 17.36], [-9.54, 10.62, 17.36], [-9.69, 4.83, 18.52], [-11.86, 1.02, 18.49], [-9.27, 3.59, 18.69], [-11.42, 2.25, 18.68], [-10.03, 2.43, 18.78], [-12.17, 3.42, 18.82], [-9.55, 11.62, 19.43], [-11.65, 5.83, 19.48], [-12.2, 8.23, 20.03], [-10.05, 9.2, 20.05], [-11.44, 9.38, 20.18], [-9.3, 8.05, 20.25], [-11.87, 10.62, 20.38], [-9.75, 6.83, 20.54], [-9.6, 1.03, 21.5], [-11.73, 4.89, 21.65], [-10.0, 2.29, 21.66], [-12.14, 3.62, 21.73], [-9.24, 3.44, 21.7], [-11.39, 2.46, 21.74], [-11.85, 0.09, 22.41], [-9.59, 5.78, 22.6], [-11.12, 9.3, 22.95], [-8.93, 8.5, 23.04], [-11.75, 8.11, 23.31], [-9.77, 9.59, 23.21], [-11.15, 7.07, 23.88], [-9.42, 10.83, 23.55], [-5.44, 4.74, 34.65], [-6.55, 6.68, 31.9], [-7.37, 4.86, 28.76], [-6.73, 6.48, 25.81], [-11.85, 4.74, 34.65], [-12.96, 6.68, 31.9], [-1.08, 4.68, 28.85], [0.15, 6.4, 25.96], [-8.65, 2.81, 34.65], [-9.76, 4.75, 31.9], [-10.6, 2.72, 28.84], [-9.71, 4.34, 26.27], [-5.44, 0.87, 34.65], [-6.55, 2.81, 31.9], [-7.46, 1.0, 28.97], [-6.63, 2.71, 25.95], [-2.23, 2.81, 34.65], [-3.34, 4.75, 31.9], [-4.23, 2.82, 28.83], [-3.26, 5.05, 25.73], [-11.85, 0.87, 34.65], [-12.96, 2.81, 31.9], [-0.91, 0.88, 28.91], [-0.23, 2.85, 25.86], [-8.65, 10.55, 34.65], [-9.76, 0.87, 31.9], [-10.58, 10.36, 28.81], [-9.66, 0.48, 25.74], [-5.44, 8.62, 34.65], [-6.55, 10.56, 31.9], [-7.33, 8.7, 28.76], [-6.31, 10.8, 25.93], [-2.23, 10.55, 34.65], [-3.34, 0.87, 31.9], [-4.07, 10.61, 28.91], [-3.17, 1.29, 26.28], [-11.85, 8.62, 34.65], [-12.96, 10.56, 31.9], [-0.97, 8.55, 28.67], [-0.31, 10.78, 25.82], [-8.65, 6.68, 34.65], [-9.76, 8.62, 31.9], [-10.57, 6.58, 29.06], [-9.69, 8.02, 26.03], [-2.23, 6.68, 34.65], [-3.34, 8.62, 31.9], [-4.23, 6.76, 28.86], [-3.36, 8.96, 25.93]], "largest_force_eV_per_A": 0.358}, "notes_on_the_results": {"warnings": ["Relaxation hadn't settled in the joined cell (0.36 eV/Å)."]}, "run_times": ["structure search with the learned potential PET-MAD and D3 (300 atoms): 1,618 s on 16 vCPUs (AMD EPYC).", "r²SCAN+rVV10 potentials and edges of a bulk crystal in our DFT code (28 atoms): 9 s on 16 vCPUs (AMD EPYC).", "HSE06 band edges of a bulk crystal in our DFT code (28 atoms): 10 s on 60 vCPUs (AMD EPYC).", "r²SCAN+rVV10 relaxation of a slab in our DFT code, 4 runs (48 to 300 atoms): 299 to 15,200 s each on 16 vCPUs (Intel Xeon).", "r²SCAN+rVV10 single point of a slab in our DFT code (300 atoms): 2,296 s on 60 vCPUs (AMD EPYC).", "r²SCAN+rVV10 relaxation of a slab in our DFT code (252 atoms): 400 s on 16 vCPUs (Intel Xeon).", "r²SCAN+rVV10 single point of a slab in our DFT code (252 atoms): 194 s on 60 vCPUs (AMD EPYC).", "r²SCAN+rVV10 single point of a slab in our DFT code (48 atoms): 607 s on 16 vCPUs (Intel Xeon)."]}